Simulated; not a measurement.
{"material": "P6₃/mmc Ru(0001) on P-3m1 La₂O₂Se(0001)", "family": "metals on semiconductors and insulators", "design": {"substrate": "La2O2Se", "film": "Ru", "fit": 1}, "method": "One abrupt interface between two stoichiometric slabs in vacuum, at 0 K, with the film strained to the substrate. Indices are on the axes of each space group's standard setting. Each crystal was relaxed beforehand in r²SCAN+rVV10 in VASP. The learned potential PET-MAD ranked its faces and endings, and with D3 chose the arrangement, and but for magnetic metals and some other magnets set the film's thinning and inner displacements and each slab's far face, which DFT holds as they are. r²SCAN+rVV10 in our DFT code (PAW, 480 eV, dipole correction) relaxed up to 6 Å on each side of the interface, and the same atoms of each slab alone, for up to three pairs of endings. The values are those of the pair with the highest work of separation less the cost of its two cuts, which is the potential's less what the bare slabs gain in DFT. Band edges are those of the unstrained bulk crystals in HSE06, plus any spin–orbit shift from r²SCAN in VASP, lined up by the atoms' potentials in each slab's middle, and followed to the interface along any field there.", "check_against_measurements": {"summary": "The barriers were compared with published measurements on 249 pairs, whatever face was measured and with a pair's two barriers related by its measured gap, and were 0.45 eV off for electrons and 0.53 for holes (root mean square), with the largest misses on wide gaps. Their differences between two substrates under one metal beat predicting none, though for electrons only narrowly without the gaps of over 5 eV, but those between two metals on one substrate didn't: they were 0.44 eV off against 0.38, though 70% of those measured at 0.2 eV or more had the right sign. The works were compared with those of 62 pairs, mostly from liquid drops on ceramics or glass and then raised by 28% (the median by which the solid metals' calculated surface energies exceed their liquids' measured surface tensions), and were 0.76 J/m² too high on average, most of all on nitrides, SiC and diamond, and their differences were worse than predicting none (1.04 against 0.54 J/m²). The dipole is unchecked. Where two metals' barriers were calculated to differ by 0.65 eV or more, the measured difference was typically a third of that, so a ranking of metals is the calculation's, and may not hold in real contacts. The 25 electron barriers that were calculated at 0.6 eV or less, with 1.5 eV or more for holes, were 0.5 eV too low on average. About a fifth of the library was added after this comparison: most of its magnets, ordered alloys and semimetals, every crystal of over 24 atoms, and those with Pr, Nd or a noble gas. Eleven electron barriers with those metals, seven of them Cr's, were then 0.77 eV off, or 0.43 without Cr on BN, which was 2.2 eV too low. Three more were stopped unfinished.", "properties": {"electron barrier": {"bar": "missed, with an error in a change of substrate of 0.63 eV, against a bar of 0.40 and 1.31 for predicting no change", "least_change_taken_as_resolved": "0.65 eV"}, "hole barrier": {"bar": "missed, with an error in a change of substrate of 0.80 eV, against a bar of 0.40 and 1.71 for predicting no change", "least_change_taken_as_resolved": "0.8 eV"}}, "failed": {"a barrier's change between two metals on one substrate": "an error of 0.44 eV, against a bar of 0.40 and 0.38 for predicting no change", "work of separation": "an error in a change of 1.04 J/m², against a bar of 0.45 and 0.54 for predicting no change"}}, "known_limit": "Against measurements of liquid metals on crystals with a gap, this method's works of separation did worse than predicting no change. They are those of ideal, clean faces, and can be many times the measured ones, above all on diamond, SiC and nitrides.", "warnings": ["Nothing tests how far the two crystals would react in time, or whether this interface could be grown. Other faces, endings or oxygen contents can give very different values."], "substrate": {"formula": "La2O2Se", "space_group": "P-3m1", "lattice_lengths_A": [4.074, 4.074, 7.153], "face": "(0001)", "cells_in_the_ending": 1, "outer_planes_before_relaxing": "O, La at 0.6 Å, Se at 2.7 Å", "on_the_relaxed_bare_face": "each element's outermost atom lies at a depth of 0.0 Å for O, 0.6 Å for La and 2.6 Å for Se", "hse06_gap_eV": 3.26, "r2scan_rvv10_gap_without_spin_orbit_coupling_eV": 2.71, "spin_orbit_coupling_included": true, "bare_ionisation_energy_eV": 4.81, "bare_electron_affinity_eV": 1.55}, "film": {"formula": "Ru", "space_group": "P6_3/mmc", "lattice_lengths_A": [2.699, 2.699, 4.267], "face": "(0001)", "cells_in_the_ending": 1, "outer_planes_before_relaxing": "Ru, Ru at 2.1 Å", "note": "The lattice lengths are the unstrained crystal's, and the bare levels the strained film's.", "bare_work_function_eV": 5.19}, "fit": "7 cells of Ru(0001) on 3 of La₂O₂Se(0001), with [1-540] along [1-100], in 43.1 Å² and 87 atoms; the film is strained by −1.2% and −1.2% in the plane and +0.7% along its normal", "values": {"electron_barrier_eV": 1.5, "hole_barrier_eV": 1.77, "work_of_separation_J_per_m2": 1.39, "shortest_distance_across_A": 2.19, "interface_dipole_eV": 2.14}, "standard_errors": {}, "definitions": {"electron_barrier_eV": "The substrate's conduction edge less the Fermi level.", "hole_barrier_eV": "The Fermi level less the substrate's valence edge.", "work_of_separation_J_per_m2": "The energy to part the interface into two relaxed slabs, with the film still strained.", "shortest_distance_across_A": "The shortest distance between an atom of the substrate and one of the film.", "interface_dipole_eV": "How far joining raises the film's levels against the substrate's, from where a common vacuum level puts them."}, "search": ["the learned potential PET-MAD, with D3's dispersion, relaxed 32 placings, and has a work of separation of 1.50 J/m² for this one", "La₂O₂Se ends, before relaxing and in one cell of its face, in O, La at 0.6 Å, Se at 2.7 Å", "Ru ends, before relaxing and in one cell of its face, in Ru, Ru at 2.1 Å"], "other_endings": [], "bonding": "shortest distance across 2.19 Å (Ru–O, the film's atom first); contacts within 1.17 times their covalent radii and 0.7 Å of both atoms' shortest: Ru–O 7.0 per nm² at 2.19 Å, Ru–La 13.9 per nm² at 3.05–3.74 Å", "structure": {"cell_A": [[0.0, 7.056, 0.0], [-6.111, -3.528, 0.0], [0.0, 0.0, 46.08]], "symbols": "O La Se La O O La Se La O O La Se La O O La Se La O O La Se La O O La Se La O O La Se La O O La Se La O O La Se La O Ru Ru Ru Ru Ru Ru Ru Ru Ru Ru Ru Ru Ru Ru Ru Ru Ru Ru Ru Ru Ru Ru Ru Ru Ru Ru Ru Ru Ru Ru Ru Ru Ru Ru Ru Ru Ru Ru Ru Ru Ru Ru", "substrate_atoms": 45, "positions_from_the_learned_potential_A": [[-4.08, 2.35, 6.83], [-2.04, 1.18, 7.37], [-4.07, 0.0, 9.46], [-4.07, 2.35, 11.53], [-2.04, 1.18, 12.16], [-4.07, 2.35, 13.93], [-2.04, 1.18, 14.56], [-4.07, 0.0, 16.62], [-4.07, 2.35, 18.68], [-2.04, 1.18, 19.31], [-4.07, 2.35, 21.08], [-2.04, 1.18, 21.7], [-4.08, 0.0, 23.78], [-4.1, 2.36, 25.82], [-2.1, 1.4, 26.44], [-0.0, 2.35, 6.83], [-4.08, -2.35, 7.37], [-0.0, 0.0, 9.46], [-6.11, -1.18, 11.53], [-4.07, -2.35, 12.16], [-6.11, -1.18, 13.93], [-4.07, -2.35, 14.56], [0.0, 0.0, 16.62], [-6.11, -1.18, 18.68], [-4.07, -2.35, 19.31], [-6.11, -1.18, 21.08], [-4.07, 4.71, 21.7], [-0.0, 0.0, 23.77], [-6.11, -1.21, 25.82], [-3.86, 4.65, 26.44], [-2.04, 5.88, 6.83], [-0.0, 4.7, 7.37], [-2.04, 3.53, 9.46], [-2.04, 5.88, 11.53], [-0.0, 4.7, 12.16], [-2.04, 5.88, 13.93], [-0.0, 4.7, 14.56], [-2.04, 3.53, 16.62], [-2.04, 5.88, 18.68], [-0.0, 4.7, 19.31], [-2.04, 5.88, 21.08], [-0.01, 4.7, 21.7], [-2.04, 3.53, 23.74], [-2.01, -1.16, 25.82], [-0.16, 4.54, 26.44], [-0.87, 2.53, 39.25], [-2.33, 2.03, 37.18], [-0.87, 2.53, 35.02], [-2.33, 2.04, 32.89], [-0.9, 2.56, 30.68], [-2.31, 1.94, 28.53], [-2.62, 0.51, 39.25], [-4.07, 0.01, 37.18], [-2.62, 0.51, 35.02], [-4.08, 0.01, 32.9], [-2.62, 0.54, 30.75], [-4.08, 0.01, 28.71], [-6.11, -3.52, 39.25], [-1.45, -0.49, 37.18], [-6.11, -3.52, 35.02], [-1.47, -0.5, 32.9], [-0.0, 0.01, 30.83], [-1.43, -0.48, 28.74], [-4.36, -1.5, 39.25], [-5.82, -2.01, 37.18], [-4.36, -1.5, 35.02], [-5.82, -1.99, 32.9], [-4.34, -1.52, 30.75], [-5.82, -2.04, 28.74], [-1.74, 5.05, 39.25], [-3.2, 4.55, 37.18], [-1.75, 5.05, 35.02], [-3.19, 4.54, 32.89], [-1.76, 5.02, 30.68], [-3.29, 4.56, 28.52], [-5.24, 1.02, 39.25], [-0.58, 4.04, 37.18], [-5.24, 1.02, 35.02], [-0.59, 4.04, 32.89], [-5.26, 1.0, 30.75], [-0.53, 4.1, 28.52], [-3.49, 3.03, 39.25], [-4.95, 2.53, 37.18], [-3.49, 3.03, 35.02], [-4.93, 2.52, 32.9], [-3.46, 3.04, 30.68], [-4.98, 2.54, 28.74]], "relaxed_positions_A": [[-4.08, 2.35, 6.83], [-2.04, 1.18, 7.37], [-4.07, 0.0, 9.46], [-4.07, 2.35, 11.53], [-2.04, 1.18, 12.16], [-4.07, 2.35, 13.93], [-2.04, 1.18, 14.56], [-4.07, 0.0, 16.62], [-4.07, 2.35, 18.68], [-2.04, 1.18, 19.31], [-4.07, 2.35, 21.08], [-2.04, 1.18, 21.71], [-4.07, 0.0, 23.79], [-4.1, 2.38, 25.83], [-2.12, 1.4, 26.45], [-0.0, 2.35, 6.83], [-4.08, -2.35, 7.37], [-0.0, 0.0, 9.46], [-6.11, -1.18, 11.53], [-4.07, -2.35, 12.16], [-6.11, -1.18, 13.93], [-4.07, -2.35, 14.56], [0.0, 0.0, 16.62], [-6.11, -1.18, 18.68], [-4.07, -2.35, 19.31], [-6.11, -1.18, 21.08], [-4.07, 4.71, 21.71], [0.0, 0.0, 23.77], [-6.11, -1.21, 25.83], [-3.84, 4.67, 26.44], [-2.04, 5.88, 6.83], [-0.0, 4.7, 7.37], [-2.04, 3.53, 9.46], [-2.04, 5.88, 11.53], [0.0, 4.7, 12.16], [-2.04, 5.88, 13.93], [0.0, 4.7, 14.56], [-2.04, 3.53, 16.62], [-2.04, 5.88, 18.68], [0.0, 4.7, 19.31], [-2.04, 5.88, 21.08], [-0.0, 4.7, 21.71], [-2.04, 3.53, 23.76], [-2.0, -1.16, 25.83], [-0.15, 4.53, 26.45], [-0.87, 2.52, 39.27], [-2.33, 2.02, 37.2], [-0.88, 2.52, 35.04], [-2.33, 2.03, 32.88], [-0.88, 2.54, 30.72], [-2.3, 1.95, 28.56], [-2.62, 0.51, 39.27], [-4.07, 0.0, 37.2], [-2.62, 0.51, 35.04], [-4.08, 0.0, 32.87], [-2.63, 0.52, 30.74], [-4.08, 0.01, 28.72], [-6.11, -3.53, 39.27], [-1.46, -0.5, 37.2], [-6.11, -3.53, 35.04], [-1.47, -0.51, 32.89], [-0.0, 0.01, 30.83], [-1.43, -0.48, 28.75], [-4.37, -1.51, 39.27], [-5.82, -2.01, 37.2], [-4.37, -1.51, 35.04], [-5.82, -1.99, 32.89], [-4.36, -1.51, 30.74], [-5.82, -2.03, 28.75], [-1.75, 5.04, 39.27], [-3.2, 4.54, 37.2], [-1.75, 5.04, 35.04], [-3.2, 4.54, 32.88], [-1.76, 5.03, 30.71], [-3.28, 4.56, 28.56], [-5.24, 1.01, 39.27], [-0.58, 4.04, 37.2], [-5.24, 1.01, 35.04], [-0.59, 4.03, 32.88], [-5.25, 1.01, 30.75], [-0.53, 4.1, 28.56], [-3.49, 3.03, 39.27], [-4.95, 2.52, 37.2], [-3.49, 3.03, 35.04], [-4.94, 2.52, 32.89], [-3.48, 3.03, 30.72], [-4.97, 2.54, 28.75]], "largest_force_eV_per_A": 0.077}, "run_times": ["structure search with the learned potential PET-MAD and D3 (87 atoms): 112 s on 16 vCPUs (AMD EPYC).", "r²SCAN+rVV10 potentials and edges of a bulk crystal in our DFT code (5 atoms): 5 s on 16 vCPUs (AMD EPYC).", "HSE06 band edges of a bulk crystal in our DFT code (5 atoms): 7 s on 16 vCPUs (AMD EPYC).", "r²SCAN+rVV10 relaxation of a slab in our DFT code, 3 runs (42 to 87 atoms): 106 to 510 s each on 16 vCPUs (Intel Xeon).", "r²SCAN+rVV10 single point of a slab in our DFT code, 3 runs (42 to 87 atoms): 41 to 384 s each on 16 vCPUs (Intel Xeon)."]}